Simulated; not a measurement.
{"title": "Diffusion of Pt through WSi₂, as an interstitial", "series": ["Guests in WSi₂, between the sites", "Pt in silicides, between the sites"], "method": "Plane-wave PAW DFT in our DFT code, in a neutral periodic cell of the ideal crystal, of fixed size, at 0 K, with no zero-point energy or spin–orbit coupling. The learned potentials PET-MAD-S 1.6 and PET-OMat-S 1.0 proposed starting structures, and give none of the values. r²SCAN relaxed them with quicker settings: a 2×2×2 k-mesh, a smearing of 0.2 eV, coarser grids, larger cores for a host's late metals, and plane waves that fade out around 390 eV. r²SCAN's energies are single points at those structures, on a 5×5×5 mesh (interpolated from a coarser one) with that cutoff at 570 eV and a search for lower electronic and magnetic states, and are extrapolated from a smearing of 0.1 eV to none. PBEsol, RPBE and optB86b-vdW gave single points on the coarse mesh, with spin only where r²SCAN has moments and with those structures stretched to each one's own lattice, and take r²SCAN's correction for the mesh.", "search": "As the barrier was high, each potential led a search of its own. In the one that is kept, the potential found 7 forms and tried 44 paths between them. Over both, r²SCAN made 20 relaxations, screened the saddles that could matter by single points, and made 18 climbing-image elastic bands, from bent starts. No saddle's vibrations were calculated. The search lets the guest push out a host atom that stays near, but adds no other defect to the ideal crystal. This is diffusion through the perfect lattice, while in a real film grain boundaries are often much faster.", "definitions": "The migration barrier is the highest saddle of the lowest path found on which the guest can travel without end, over the defect's lowest form. The highest saddle over the guest's own element is the solution energy plus the barrier. The guest comes from face-centred cubic Pt. A relaxation volume is by how much the defect would swell the crystal at a fixed shape (which the bulk modulus also assumes), and directions are on the conventional cell's three axes.", "known_errors": "Interstitials' barriers in compounds haven't been checked against measurements. In tests, a final mesh 1.6 times as dense moved 9 barriers by 0.01 eV on average (0.4% of their size, and 0.03 eV at most), and 21 vacancies' formation energies by 0.03 eV on average (1.4% of their size, and 0.13 eV at most). Cells of twice the size moved 14 barriers by 0.09 eV on average (3.0% of their size, and 0.39 eV at most), and 12 vacancies' formation energies by 0.07 eV on average (2.3% of their size, and 0.29 eV at most). VASP in our DFT code's place moved 7 barriers by 0.01 eV on average (0.3% of their size, and 0.02 eV at most), and 4 vacancies' formation energies by 0.01 eV on average (0.3% of their size, and 0.02 eV at most). The search can miss a lower path or form. Of 53 routes that a test searched again, twice as hard and with other potentials, 4 ended with a saddle or a resting form over 0.1 eV lower, and 2 with one that much higher, by up to 23% of the barrier. ", "host": {"name": "WSi₂", "structure": "tetragonal MoSi₂ type", "space_group": "I4/mmm (139)", "r²SCAN lattice constants, Å": [3.212, 3.212, 7.804], "r²SCAN bulk modulus, GPa": 234, "supercell": "192 sites, at least 15.03 Å from their images", "formation energy, eV per atom": {"r²SCAN": -0.31, "PBEsol": -0.45, "RPBE": -0.3, "optB86b-vdW": -0.31}, "r²SCAN mean Bader charges, e": {"W": 0.1, "Si": -0.05}, "r²SCAN chemical potentials, in eV from the pure elements'": {"W-rich": {"W": 0.0, "Si": -0.47}, "Si-rich": {"W": -0.93, "Si": 0.0}}}, "values": {"migration barrier, eV": {"r²SCAN": 3.71, "PBEsol": 3.63, "RPBE": 3.46, "optB86b-vdW": 3.47}, "solution energy, eV": {"r²SCAN": 4.22, "PBEsol": 4.18, "RPBE": 3.88, "optB86b-vdW": 3.89}, "highest saddle over the guest's own element, eV": {"r²SCAN": 7.92, "PBEsol": 7.81, "RPBE": 7.34, "optB86b-vdW": 7.36}, "directions": "That barrier is for travel within the (0 0 1) plane or any equivalent.", "migration barrier in all three dimensions (an upper bound), eV": {"r²SCAN": 4.14, "PBEsol": 4.01, "RPBE": 3.83, "optB86b-vdW": 3.88}, "agreement": "r²SCAN, PBEsol, RPBE and optB86b-vdW put the migration barrier from 3.46 to 3.71 eV, a spread of 7% of r²SCAN's value."}, "rates": {"about": "Each is log₁₀ of a rate in s⁻¹, as ν exp(−E/kT) with that functional's energy. ν is 4.7 THz, the frequency in a sine-shaped well of the limiting hop's r²SCAN height, length and mass. That leaves out the entropy and the number of equivalent hops, which can add two or more decades, and an error of 0.1 eV is 0.75 decades at 400 °C.", "one interstitial's passages over the highest saddle": {"100 °C": {"r²SCAN": -37.4, "PBEsol": -36.4, "RPBE": -34.1, "optB86b-vdW": -34.2}, "400 °C": {"r²SCAN": -15.1, "PBEsol": -14.5, "RPBE": -13.3, "optB86b-vdW": -13.3}, "800 °C": {"r²SCAN": -4.7, "PBEsol": -4.4, "RPBE": -3.6, "optB86b-vdW": -3.6}}}, "the lowest form, in r²SCAN": {"form": "The guest lies off the sites, 1.74 Å from the nearest.", "guest's nearest atoms' distances, Å": {"Si": [2.19, 2.19, 2.19, 2.19], "W": [2.67, 2.67, 2.67, 2.67]}, "guest's Bader charge, e": -3.07, "guest's Bader volume, Å³": 21.0, "guest's moment, μB": 0.0, "relaxation volume, Å³": 27.9, "atoms around the guest (x y z from it, Å)": "Si 0.00 -2.08 -0.68; Si 2.08 0.00 0.68; Si 0.00 2.08 -0.68; Si -2.08 0.00 0.67; W 1.73 0.00 -2.04; W -1.73 0.00 -2.04; W 0.00 -1.73 2.04; W 0.00 1.73 2.04"}, "the highest saddle, in r²SCAN": {"on a hop in which": "an atom of Si moves 2.33 Å, the guest moves 1.72 Å and an atom of Si moves 1.69 Å", "guest's nearest atoms' distances, Å": {"Si": [2.26, 2.26, 2.3, 2.48], "W": [2.58, 2.69, 2.69]}, "guest's moment, μB": 0.0, "relaxation volume, Å³": 31.8, "atoms around the guest (x y z from it, Å)": "Si -1.85 0.82 1.00; Si 1.85 0.83 1.00; Si 0.00 -1.00 -2.07; Si 0.00 2.45 -0.39; W 0.00 -0.90 2.42; W -1.81 0.83 -1.81; W 1.81 0.83 -1.81; Si -1.55 -2.35 0.93; Si 1.55 -2.35 0.93; W 0.00 2.41 2.24; Si -3.23 -0.83 -0.39; Si 3.23 -0.83 -0.39; W 1.74 -2.53 -1.68"}, "path": {"about": "Energies here are r²SCAN's with the quicker settings, over form A, which is the lowest with the final ones. These hops can be repeated without end, and each round advances the guest by 3.21 Å along [1 0 0] on average.", "forms": {"A": {"energy, eV": 0.0, "form": "The guest lies off the sites, 1.74 Å from the nearest."}, "B": {"energy, eV": 2.29, "form": "The guest is on a site of Si, 0.06 Å from its centre. An atom of Si (3.7 Å from the guest) lies off the sites, 2.19 Å from an atom of Si."}}, "hops": [{"from": "A", "to": "B", "in which": "an atom of Si moves 2.33 Å, the guest moves 1.72 Å and an atom of Si moves 1.69 Å", "top, eV": 3.69}, {"from": "B", "to": "B", "in which": "an atom of Si moves 1.45 Å and an atom of Si moves 1.45 Å", "top, eV": 2.95}, {"from": "B", "to": "A", "in which": "an atom of Si moves 2.33 Å, the guest moves 1.72 Å and an atom of Si moves 1.69 Å", "top, eV": 3.69}]}, "run_times": ["r²SCAN relaxation of the perfect supercell, in our DFT code (192 atoms): 130 s on 16 vCPUs (AMD EPYC).", "r²SCAN single points at the full cutoff, on the fine mesh with a search for lower electronic states, and on the coarse mesh, in our DFT code, 2 runs (192 to 193 atoms): 924 to 1,212 s each on 32 vCPUs (AMD EPYC, Intel Xeon).", "single points in PBEsol, RPBE, optB86b-vdW, in our DFT code, 2 runs (192 to 193 atoms): 561 to 5,928 s each on 8 vCPUs (AMD EPYC, Intel Xeon).", "relaxations of a reference crystal or molecule in each functional, in our DFT code, 8 runs (1 to 8 atoms): 9 to 91 s each on 8 vCPUs (AMD EPYC).", "a search for forms and paths with the learned potential PET-OMat-S 1.0, which only proposes structures (193 atoms): 1,108 s on 8 vCPUs (AMD EPYC).", "a stretch of the search for the lowest path, which is many r²SCAN relaxations and elastic bands, in our DFT code, 7 runs (193 atoms): 1,251 to 3,427 s each on 16 vCPUs (AMD EPYC, AMD EPYC 9755, Intel Xeon).", "a search for forms and paths with the learned potential PET-MAD-S 1.6, which only proposes structures (193 atoms): 1,358 s on 8 vCPUs (AMD EPYC).", "r²SCAN single points at the full cutoff, on the fine mesh with a search for lower electronic states, and on the coarse mesh, in our DFT code, 3 runs (193 atoms): 59 to 73 s each on one H100."]}